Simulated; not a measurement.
{"reaction": "Hf(CH3)2Cp2 + SiH(OSiH3)3 → Hf(Si(OSiH3)3)(CH3)Cp2 + CH4", "site": "SiH(OSiH3)3 stands for a hydride. The surface is silica.", "what": "Exchange. It breaks Hf–C and H–Si, and makes Hf–Si and H–C.", "abbreviations": {"Cp": "cyclopentadienyl, C5H5"}, "about": "In area-selective deposition, unwanted growth often starts at a few sites or flaws of the surface that should stay bare. This is one first reaction at such a site, of a precursor, a fragment of one, an inhibitor, a co-reactant or a by-product. The second reactant is a small molecule that stands for one site of a surface, and its other groups only cap the bonds that would go on into the solid. It's free in the gas, so it lacks the solid's stiffness, crowding and neighbouring sites, and a cap that bends round and binds can set a value or a trend. Each molecule is taken as a monomer, though some dimerise, as many of Al's do. The entropies and rates are those of two free molecules, so they don't give a chance of sticking to a surface. The reaction was listed by rule, so the same pair may react faster in another way, and its molecules may never have been made. A complex may be held by a cap, and needn't be the lowest. Formulas show which atoms were joined at the start, and no multiple bonds.", "method": {"program": "PySCF 2.15.1, in Gaussian basis sets with density fitting. Elements beyond Kr have scalar-relativistic core potentials, and lighter ones no relativity.", "search": "The learned potential OrbMol-v2 searched each molecule's shapes, conformers and spins. It sought the path from random guesses with the bonds half made, and by drawing the free molecules together, and followed each saddle down on both sides. Isomers of one complex are taken to interconvert freely.", "structures": "The lowest few forms of each molecule and the lowest path's saddles were relaxed in ωB97X-D3(BJ), in def2-TZVP with def2-SVP on C and H. So were that path's intermediates, and the reactants' complex and the deepest one where the potential binds them by over 34 kJ/mol, in one whole spin. That functional also gave the harmonic vibrations (by finite differences), the dipoles, the Mayer bond orders and the Hirshfeld charges, whose free atoms are spherical, spin-restricted Hartree–Fock ones.", "energies": "Single points on those structures in def2-TZVPD, with no counterpoise correction. ωB97M-V is the main method, and each molecule has the spin that is lowest in it. Open shells are unrestricted, and so is a singlet saddle, pair's complex or molecule with a partly filled d shell, where ωB97X-D3(BJ) finds that lower. Those states were tested for stability only in that functional, from which the others start. The d⁰ molecules of Cr, Ru and Os were tested too, unless a doubt says otherwise, but are taken as open shells only where all four functionals prefer that by 8 kJ/mol or more, since exact exchange favours it. Other singlet molecules are restricted and untested. r²SCAN has no exact exchange, and usually puts barriers too low. Spin–orbit coupling is left out, but for the levels of free O, OH and halogen atoms, which are from separate first-order PBE0 runs in our DFT code.", "thermal_terms": "Ideal gases at 1 bar, of rigid rotors with unscaled harmonic vibrations, each in one conformer. The entropy of modes under about 100 cm⁻¹ is damped by Grimme's formula. All the methods share these terms.", "rates": "Transition-state theory from the free reactants over each saddle, with Eckart's tunnelling. That is in series with their meeting, as hard spheres 5 Å across, and with the products' parting, by detailed balance with such a meeting (or for a single product, with its falling apart at kT/h). They're forward rates, in the limit of high pressure, with any complex in a steady state. An error of 10 kJ/mol changes one eightfold at 300 °C. The shared entropies' error can be tenfold too, and isn't in the spread."}, "known_errors": ["Against measurements on small molecules, ωB97M-V missed three of our five marks. Its reaction enthalpies are off by 7 kJ/mol on average (8%) in 27 cases with no transition metal, which passed, and by 20 (24%) in 14 with one, which missed. Its 16 rates of abstraction are off threefold on average, which passed. Its 12 other rates are off twentyfold, and their changes between like cases by 106%, which missed. The worst are its only two of transition metals: Ti(NMe2)4 with NH3 is ten million times too slow, for no known reason, and Fe(CO)4 with H2, which changes spin, 20,000 times too fast. Its 20 activation energies are off by 7 kJ/mol (42%), which missed. In that order CCSD(T), which lacks that Ti case, is off by 6%, 16%, elevenfold, eightfold and 21%. Four more cases have no calculated rate. Nearly all the rates are of silanes and germanes, and none is of Mo, W, Ru, Rh or Ir, nor of an exchange between centres, a silylation, an addition to an oxo or a transfer of O.", "In 47 random cases with a rate, most of them small, a separate search from other random starts gave one over ten times higher in 1 (2%), by 300,000 times, and over ten times lower in 2.", "DFT refines only the potential's lowest saddle for a stage, unless that fails. ", "No site's model was checked against a measurement on a surface. So a small difference between two sites may be chance."], "molecules": {"Hf(CH3)2Cp2": {"spin": "singlet", "reacting_bonds": ["Hf–C 2.25 Å, order 1.07"], "charges_e": ["Hf +0.53"], "dipole_D": 1.9, "symmetry_number": 2}, "SiH(OSiH3)3": {"spin": "singlet", "reacting_bonds": ["H–Si 1.47 Å, order 0.97"], "dipole_D": 0.9, "symmetry_number": 3}, "Hf(Si(OSiH3)3)(CH3)Cp2": {"spin": "singlet", "reacting_bonds": ["Hf–Si 2.68 Å, order 0.83"], "charges_e": ["Hf +0.45"], "dipole_D": 4.08, "symmetry_number": 1}, "CH4": {"spin": "singlet", "reacting_bonds": ["H–C 1.10 Å, order 1.00"], "dipole_D": 0.0, "symmetry_number": 12}}, "reaction_enthalpy_at_298_K_kJ_mol": {"ωB97M-V": -33.9, "PW6B95-D3(BJ)": -44.1, "PBE0-D3(BJ)": -45.8, "r²SCAN-D4": -31.5, "range": "14.3 kJ/mol, 37% of their mean size", "signs": "agree"}, "of_which_zero_point_kJ_mol": 2.7, "reaction_entropy_at_298_K_J_mol_K": -46.4, "ωB97M-V_reaction_free_energy_at_1_bar_kJ_mol": {"100 °C": -15.8, "200 °C": -10.0, "300 °C": -4.0, "400 °C": 2.2}, "paths": [{"whole_spin": "singlet", "tries": 224, "path": "The lowest found. A lower one may exist.", "stages": [{"imaginary_mode_cm-1": "1031i", "enthalpy_over_the_free_reactants_at_298_K_kJ_mol": {"ωB97M-V": 114.4, "PW6B95-D3(BJ)": 95.5, "PBE0-D3(BJ)": 90.5, "r²SCAN-D4": 99.4, "range": "23.9 kJ/mol, 24% of their mean size", "signs": "agree"}, "of_which_zero_point_kJ_mol": 9.7, "entropy_at_298_K_J_mol_K": -220.7, "parting": ["Hf–C 2.48 Å, order 0.69", "H–Si 1.73 Å, order 0.38"], "forming": ["Hf–Si 2.84 Å, order 0.51", "H–C 1.50 Å, order 0.32"], "other_bonds_between_the_two": ["Hf–H 1.89 Å, order 0.32", "C–Si 2.74 Å, order 0.15"], "charge_on_the_first_reactants_atoms_e": 0.15, "structure_Å": "Hf 0.00 0.00 0.00; C -0.17 -1.89 1.39; H -0.39 -1.81 2.46; H 0.86 -2.27 1.33; H -0.81 -2.68 0.97; C -1.48 1.91 -0.59; H -0.83 2.28 -1.40; H -2.48 1.73 -1.01; H -1.59 2.71 0.16; C -0.97 -0.37 -2.31; H -1.83 0.22 -2.63; C -1.03 -1.61 -1.64; H -1.94 -2.14 -1.35; C 0.30 -2.06 -1.43; H 0.60 -2.99 -0.95; C 1.18 -1.07 -1.94; H 2.27 -1.12 -1.93; C 0.39 -0.01 -2.47; H 0.76 0.90 -2.94; C 1.38 0.44 2.06; H 1.22 -0.18 2.94; C 2.27 0.17 0.99; H 2.93 -0.69 0.91; C 2.16 1.24 0.05; H 2.73 1.34 -0.87; C 1.19 2.14 0.53; H 0.88 3.06 0.04; C 0.69 1.64 1.77; H -0.07 2.11 2.39; Si -2.31 0.78 4.52; H -2.13 2.24 4.30; H -1.55 0.38 5.73; H -3.76 0.50 4.75; O -1.72 -0.08 3.26; Si -2.27 -0.15 1.71; H -1.66 0.81 0.41; O -3.48 1.00 1.72; Si -5.08 0.88 1.39; H -5.75 -0.08 2.31; H -5.68 2.23 1.58; H -5.30 0.44 -0.01; O -3.11 -1.54 1.44; Si -3.35 -3.01 2.12; H -2.62 -3.13 3.40; H -2.91 -4.07 1.18; H -4.81 -3.17 2.37"}]}], "rates": {"°C": [100, 200, 300, 400], "log10_rate_constant_cm3_per_molecule_and_s": {"ωB97M-V": [-33.7, -30.3, -28.0, -26.4], "PW6B95-D3(BJ)": [-31.0, -28.2, -26.3, -24.9], "PBE0-D3(BJ)": [-30.3, -27.6, -25.8, -24.5], "r²SCAN-D4": [-31.6, -28.6, -26.6, -25.2], "range": [3.4, 2.7, 2.2, 1.9]}, "ωB97M-V_log10_chance_per_collision": [-24.0, -20.6, -18.4, -16.8], "ωB97M-V_limited_at_300_°C_by": "a saddle", "ωB97M-V_tunnelling_factor_at_the_highest_saddle": [2.1, 1.6, 1.4, 1.2]}, "run_times": ["search over shapes, conformers and spins, with the learned potential OrbMol-v2, 2 runs (29 to 41 atoms): 193 to 611 s each on 16 vCPUs (AMD EPYC).", "ωB97X-D3(BJ) relaxations and vibrations, and single points in four functionals, in PySCF, 2 runs (17 to 29 atoms): 1,118 to 4,411 s each on 8 vCPUs (AMD EPYC).", "search over shapes, conformers and spins, with the learned potential OrbMol-v2, 2 runs (5 to 17 atoms): 9 to 73 s each on 4 vCPUs (AMD EPYC, Intel Xeon).", "ωB97X-D3(BJ) relaxations and vibrations, and single points in four functionals, in PySCF (41 atoms): 17,230 s on 32 vCPUs (AMD EPYC).", "ωB97X-D3(BJ) relaxations and vibrations, and single points in four functionals, in PySCF (5 atoms): 15 s on 4 vCPUs (AMD EPYC).", "search for a reaction's path, with the learned potential OrbMol-v2 (46 atoms): 2,519 s on 16 vCPUs (Intel Xeon).", "ωB97X-D3(BJ) saddle search and vibrations, and single points in four functionals, in PySCF (46 atoms): 14,877 s on 32 vCPUs (AMD EPYC).", "search for a reaction's path, with the learned potential OrbMol-v2 (46 atoms): 3,331 s on 32 vCPUs (AMD EPYC)."]}